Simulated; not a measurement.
{"formula": "ZrMn", "space_group": "Fd-3m", "property": "magnetic ground state among collinear orders", "method": {"name": "r²SCAN", "program": "dft", "known_error": "On metals of V to Ni other than oxides and halides in our tests, it told rightly whether a magnet has a net moment or is an antiferromagnet in 82 of 96, made strong magnets' net moments 14% too large on average, and gave moments to 13 of 22 that have no magnetic order. Its competing phases and elements may have used any of our builds. Put on one zero, their energies agreed within 0.13 meV per atom in nine of ten, but about one magnetic run in fifty ended in another state."}, "notes": ["The moments are spins alone, and a site's is that within a sphere whose radius is about 0.4 of its atom's shortest bond.", "A label such as Mn1 counts that element's sites, in the structure's order.", "The polarisation is averaged over about 0.1 eV.", "Moments that are too large can reverse the polarisation's sign, as they do in iron.", "In our tests r²SCAN made most magnetic metals' net moments too large, a few by over half. A weak moment can be several times too large, and even a large one may not be real.", "r²SCAN's large moments on Mn made several metals' volumes over 5% too large in our tests."], "caution": "Some of these results are doubtful; see the notes after them.", "structure": {"origin_choice": 2, "cell": {"a": 12.127}, "sites": [["Zr", "48f", 0.4311, 0.125, 0.125], ["Mn", "16c", 0, 0, 0], ["Mn", "32e", 0.2056, 0.2056, 0.2056]], "relaxed_in": "r²SCAN", "starting_structure": "a guess, made by putting other elements into another crystal's structure, and relaxing or resizing it with learned potentials"}, "values": {"magnetic_order": "ferrimagnetic", "kind_of_order_is_decided_in_this_method": false, "net_moment_μB_per_formula_unit": 0.21, "magnetisation_T": 0.065, "site_moments_μB": {"Zr": {"from": -0.18, "to": 0.46}, "Mn1": [3.4, 3.35], "Mn2": [3.31, -3.34, -3.39]}, "spin_polarisation_at_fermi_level_percent": 3, "list_of_orders": [{"order": "the ground state's order (spins opposed in 3/4 of the Mn1–Mn2 pairs at 2.60 Å and 1/3 of the Mn2–Mn2 pairs at 4.42 Å)", "energy_meV_per_magnetic_atom": -1.7}, {"order": "spins opposed in all of the Mn1–Mn2 pairs at 2.60 Å and none of the Mn2–Mn2 pairs at 4.42 Å", "energy_meV_per_magnetic_atom": 0}, {"order": "spins opposed in 3/4 of the Mn1–Mn2 pairs at 2.60 Å and half of the Mn2–Mn2 pairs at 4.42 Å", "energy_meV_per_magnetic_atom": 11.3}]}, "ground_state": {"method": "r²SCAN", "program": "dft", "energy_above_hull_meV_per_atom": 20}, "notes_on_the_results": {"notes": ["Another order lies about as low in the rougher runs, and the net moment is small, so the kind of order isn't decided.", "By their coarse meshes of k-points, the list's energies can be several meV off.", "Learned potentials relaxed some other structures of this formula and put them higher, and DFT didn't calculate them, so one may still be lower.", "Spins are opposed in 3/4 of the Mn1–Mn2 pairs at 2.61 Å and in half of the Mn2–Mn2 pairs at 2.76 Å.", "This is the lowest state found from 26 collinear starts. The list's distances and energies, per Mn, are from rougher runs with fewer k-points, on the structure relaxed from parallel spins. With the two compared states relaxed and with the full k-points, this state lies 17.9 meV per Mn below the state that parallel spins led to. Some spins of a parallel start turned over by themselves, so there is no relaxed parallel state to compare with. The list leaves out further states, from +13.9 up.", "In its magnetic order, a distortion strains the crystal by up to 0.3% and shifts atoms by up to 0.07 Å, which is averaged out in the structure that is given."]}}